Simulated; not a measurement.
{"formula": "Ag2InGa2", "space_group": "P6_3/mmc", "property": "plasma frequency and Fermi velocity", "method": {"name": "r²SCAN", "program": "The DFT code and BoltzTraP2 26.3.1", "known_error": "In our tests on 28 metals, its plasma frequencies missed the measured ones by 13% in the median and were mostly too high, most of all in the magnets Fe and FeSn, at 1.7 and 2.6 times the measured."}, "notes": ["BoltzTraP2 interpolated the bands from 1408 irreducible k-points. The sums over the Fermi surface are at 300 K, without spin–orbit coupling. The plasma frequency is Drude's, unscreened. All electrons are taken to have one mean free path λ, which isn't calculated. Correlations that make electrons heavier are left out."], "structure": {"cell": {"a": 4.206, "c": 13.374}, "sites": [["Ag", "4f", "1/3", "2/3", 0.1425], ["In", "2b", 0, 0, 0.25], ["Ga", "4f", "1/3", "2/3", 0.5546]], "relaxed_in": "r²SCAN", "starting_structure": "a guess, made by putting other elements into another crystal's structure, and relaxing or resizing it with learned potentials"}, "values": {"plasma_frequency_eV": 6.89, "rms_fermi_velocity_1e5_m_per_s": 11.1, "resistivity_times_mean_free_path_1e-16_ohm_m2": 11.9, "lowest_plasma_frequency_eV": 5.21, "highest_plasma_frequency_eV": 7.59, "resistivity_times_mean_free_path_along_best_axis_1e-16_ohm_m2": 9.82, "resistivity_times_mean_free_path_along_worst_axis_1e-16_ohm_m2": 20.4}, "ground_state": {"method": "r²SCAN", "program": "dft", "energy_above_hull_meV_per_atom": 79, "magnetic_order": "none"}, "notes_on_the_results": {"notes": ["The plasma frequency is 7.59 eV in the ab plane and 5.21 along c, with a root mean square of 6.89. On their own k-mesh, these sums have 0.30 states per eV and atom at the Fermi level.", "The resistivity times λ is 9.82 × 10⁻¹⁶ Ω m² in the ab plane and 20.4 along c, with a harmonic mean of 11.9."]}, "run_times": {"this_property": ["r²SCAN single point with band energies (10 atoms, 300 k-points, bands at 48 k-points): 23 s on 4 vCPUs (Intel Xeon).", "r²SCAN single point with band energies, 9 runs (10 atoms, 300 k-points): from 8 s (bands at 90 k-points) to 44 s (bands at 704 k-points) on 16 vCPUs (Intel Xeon), summing to 3.8 min.", "BoltzTraP2, band interpolation and Boltzmann transport, 5 runs (10 atoms): from 15 s (8 bands, 48 irreducible k-points) to 32 s (9 bands, 1,408 irreducible k-points) on 4 vCPUs (AMD EPYC), summing to 99 s.", "Together these used 69 vCPU-minutes."]}}